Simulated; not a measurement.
{"formula": "CaY4Pd15", "space_group": "P4/mmm", "property": "plasma frequency and Fermi velocity", "method": {"name": "r²SCAN", "program": "The DFT code and BoltzTraP2 26.3.1", "known_error": "In our tests on 28 metals, its plasma frequencies missed the measured ones by 13% in the median and were mostly too high, most of all in the magnets Fe and FeSn, at 1.7 and 2.6 times the measured."}, "notes": ["BoltzTraP2 interpolated the bands from 7567 irreducible k-points. The sums over the Fermi surface are at 300 K, without spin–orbit coupling. The plasma frequency is Drude's, unscreened. All electrons are taken to have one mean free path λ, which isn't calculated. Correlations that make electrons heavier are left out."], "structure": {"cell": {"a": 4.094, "c": 20.476}, "sites": [["Ca", "1a", 0, 0, 0], ["Y", "2g", 0, 0, 0.1996], ["Y", "2g", 0, 0, 0.4], ["Pd", "1c", 0.5, 0.5, 0], ["Pd", "2e", 0, 0.5, 0.5], ["Pd", "2h", 0.5, 0.5, 0.2003], ["Pd", "2h", 0.5, 0.5, 0.4], ["Pd", "4i", 0, 0.5, 0.1012], ["Pd", "4i", 0, 0.5, 0.3001]], "relaxed_in": "r²SCAN", "starting_structure": "a guess, made by putting other elements into another crystal's structure, and relaxing or resizing it with learned potentials"}, "values": {"plasma_frequency_eV": 4.15, "rms_fermi_velocity_1e5_m_per_s": 4.81, "resistivity_times_mean_free_path_1e-16_ohm_m2": 16.6, "lowest_plasma_frequency_eV": 3.88, "highest_plasma_frequency_eV": 4.28, "resistivity_times_mean_free_path_along_best_axis_1e-16_ohm_m2": 15.2, "resistivity_times_mean_free_path_along_worst_axis_1e-16_ohm_m2": 20.4}, "ground_state": {"method": "r²SCAN", "program": "dft", "energy_above_hull_meV_per_atom": 11, "magnetic_order": "none"}, "notes_on_the_results": {"notes": ["The plasma frequency is 4.28 eV in the ab plane and 3.88 along c, with a root mean square of 4.15. On their own k-mesh, these sums have 0.49 states per eV and atom at the Fermi level.", "The resistivity times λ is 15.2 × 10⁻¹⁶ Ω m² in the ab plane and 20.4 along c, with a harmonic mean of 16.6."]}, "run_times": {"this_property": ["r²SCAN single point with band energies, 34 runs (20 atoms, 128 k-points): from 25 s (bands at 40 k-points) to 2.4 min (bands at 320 k-points) on 16 vCPUs (Intel Xeon), summing to 46 min.", "BoltzTraP2, band interpolation and Boltzmann transport, 6 runs (20 atoms, 14 bands): from 5 s (40 irreducible k-points) to 60 s (2,760 irreducible k-points) on 4 vCPUs (AMD EPYC), summing to 1.9 min.", "BoltzTraP2, band interpolation and Boltzmann transport (20 atoms, 14 bands, 7,567 irreducible k-points): 4.8 min on 32 vCPUs (Intel Xeon).", "Together these used 15 vCPU-hours."]}}